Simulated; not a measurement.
{"material": "amorphous Si₇₄Sc₂₆ oxynitride with 27% N", "family": "silicate, aluminate and oxynitride glasses", "design": {"Al": 0, "Mg": 0, "Sr": 0, "La": 0, "Y": 0, "Sc": 26, "Ta": 0, "Ti": 0, "nitrogen": 27}, "nominal_atomic_percent": {"Si": 27.95, "Sc": 9.82, "O": 45.43, "N": 16.8}, "method": "One small cell of this glass, which a learned potential quenched from the melt. r²SCAN in the DFT code relaxed the atoms without spin, in a cell whose volume the potential had set, and HSE06 was run on the result. A gap lies between a cell's highest filled and lowest empty levels at Γ, so tail and defect states count. The formation energy is from the elements' crystals and O₂ and N₂ molecules, with no correction. The quench is many orders of magnitude faster than any real melt's, and the glass has no hydrogen or pores, so a deposited film may be denser or lighter. This composition may crystallise, unmix or lose nitrogen when it is really melted.", "check_against_measurements": "None of these values has been checked against measurements.", "atoms_in_the_cell": {"N": 14, "O": 37, "Sc": 8, "Si": 23}, "shows_crystalline_order": false, "formation_energy_ev_per_atom": -2.501, "r2scan_gap_ev": 3.54, "hse06_gap_ev": 4.499, "relaxation": {"converged": true, "steps": 8, "energy_change_ev": -0.153, "largest_force_left_ev_per_angstrom": 0.023}, "structure_from_the_learned_potential": {"cubic_cell_side_angstrom": 10.209, "positions_angstrom": {"N": [[8.206, 0.954, 8.477], [7.83, 6.325, 3.17], [7.079, 2.138, 5.292], [6.175, 0.809, 3.446], [2.797, 5.098, 2.659], [2.096, 1.318, 7.194], [1.712, 3.149, 5.592], [4.721, 3.575, 9.776], [0.041, 3.156, 8.39], [8.961, 9.399, 0.446], [5.165, 3.547, 2.348], [1.499, 2.449, 2.288], [6.267, 9.908, 6.454], [9.271, 8.807, 7.736]], "O": [[0.769, 0.201, 9.187], [0.691, 7.102, 3.152], [6.515, 7.633, 5.185], [5.482, 1.491, 8.302], [6.726, 5.015, 5.384], [1.879, 0.846, 4.351], [8.742, 2.064, 3.002], [4.02, 4.125, 4.882], [4.676, 5.849, 0.474], [2.066, 5.907, 5.036], [9.46, 7.136, 5.813], [0.079, 6.209, 8.261], [9.062, 4.073, 5.049], [0.231, 4.511, 2.83], [1.527, 7.913, 6.919], [9.711, 1.848, 6.382], [5.161, 5.999, 3.534], [6.812, 7.517, 0.905], [3.469, 6.913, 8.586], [3.817, 1.135, 2.632], [6.316, 9.474, 9.3], [4.37, 8.838, 0.957], [3.216, 1.31, 9.727], [1.9, 9.81, 1.987], [4.241, 1.384, 5.468], [3.145, 7.784, 3.109], [1.946, 7.667, 0.69], [6.019, 7.458, 7.799], [7.763, 3.532, 7.369], [5.657, 1.358, 0.797], [1.523, 4.521, 0.35], [4.022, 8.146, 6.218], [2.938, 4.65, 7.354], [8.563, 10.074, 4.394], [7.063, 4.855, 0.837], [9.213, 6.328, 0.815], [3.191, 9.381, 8.367]], "Sc": [[5.167, 7.637, 9.702], [6.987, 9.549, 0.963], [8.306, 8.859, 5.879], [0.122, 8.061, 1.299], [0.123, 2.752, 3.934], [9.976, 4.897, 9.595], [9.594, 5.873, 4.16], [3.234, 5.027, 9.304]], "Si": [[5.24, 1.799, 2.358], [2.195, 6.519, 3.475], [0.889, 2.538, 7.049], [2.283, 0.483, 8.665], [3.002, 8.008, 7.51], [2.956, 8.53, 1.636], [9.387, 9.881, 9.067], [2.228, 1.033, 2.706], [5.462, 4.44, 0.795], [1.578, 4.091, 1.952], [7.616, 3.704, 5.734], [10.206, 7.468, 7.279], [5.619, 8.22, 6.472], [6.613, 0.341, 8.125], [6.57, 6.22, 4.276], [7.699, 6.259, 1.465], [2.645, 1.586, 5.605], [2.713, 4.562, 5.782], [4.734, 1.929, 9.677], [5.791, 1.005, 5.254], [4.291, 4.633, 3.355], [8.848, 2.364, 7.766], [7.806, 1.213, 3.946]]}}, "structure_relaxed_by_dft": {"cubic_cell_side_angstrom": 10.209, "positions_angstrom": {"N": [[8.21, 0.949, 8.451], [7.845, 6.325, 3.204], [7.06, 2.16, 5.263], [6.201, 0.767, 3.431], [2.8, 5.116, 2.658], [2.098, 1.365, 7.184], [1.707, 3.179, 5.57], [4.728, 3.572, 9.764], [0.026, 3.152, 8.386], [8.97, 9.416, 0.439], [5.162, 3.53, 2.329], [1.53, 2.468, 2.302], [6.257, 9.893, 6.462], [9.286, 8.782, 7.762]], "O": [[0.758, 0.235, 9.168], [0.696, 7.098, 3.161], [6.481, 7.634, 5.183], [5.483, 1.469, 8.304], [6.703, 5.024, 5.405], [1.876, 0.858, 4.347], [8.75, 2.036, 2.975], [4.028, 4.122, 4.871], [4.673, 5.842, 0.489], [2.095, 5.936, 5.025], [9.453, 7.095, 5.846], [0.049, 6.163, 8.295], [9.041, 4.073, 5.03], [0.234, 4.51, 2.825], [1.519, 7.831, 6.969], [9.721, 1.863, 6.351], [5.176, 5.982, 3.507], [6.819, 7.531, 0.973], [3.509, 6.948, 8.642], [3.836, 1.135, 2.663], [6.34, 9.466, 9.312], [4.323, 8.836, 0.886], [3.202, 1.331, 9.7], [1.906, 9.837, 1.971], [4.241, 1.384, 5.455], [3.155, 7.808, 3.084], [1.878, 7.695, 0.707], [6.047, 7.45, 7.799], [7.766, 3.528, 7.363], [5.658, 1.351, 0.792], [1.534, 4.549, 0.35], [4.009, 8.108, 6.241], [2.93, 4.694, 7.332], [8.538, 10.076, 4.446], [7.059, 4.866, 0.855], [9.204, 6.308, 0.831], [3.143, 9.402, 8.327]], "Sc": [[5.214, 7.61, 9.721], [7.044, 9.554, 0.956], [8.32, 8.831, 5.898], [0.089, 8.045, 1.33], [0.121, 2.757, 3.911], [9.973, 4.866, 9.619], [9.61, 5.859, 4.167], [3.25, 5.03, 9.282]], "Si": [[5.253, 1.778, 2.353], [2.212, 6.547, 3.467], [0.881, 2.574, 7.032], [2.264, 0.506, 8.641], [2.993, 7.998, 7.535], [2.936, 8.545, 1.612], [9.391, 9.894, 9.062], [2.249, 1.043, 2.71], [5.463, 4.434, 0.787], [1.59, 4.102, 1.954], [7.609, 3.718, 5.739], [10.19, 7.429, 7.308], [5.605, 8.202, 6.488], [6.616, 0.327, 8.132], [6.56, 6.216, 4.295], [7.701, 6.257, 1.496], [2.64, 1.611, 5.597], [2.722, 4.578, 5.76], [4.728, 1.921, 9.671], [5.791, 0.993, 5.247], [4.294, 4.618, 3.336], [8.852, 2.353, 7.727], [7.811, 1.223, 3.94]]}}, "run_times": ["a learned potential's quench at 7 K/ps in LAMMPS, 4 melts to a run, 4 runs (400 to 402 atoms): 4,187 to 5,586 s each on 4 vCPUs (AMD EPYC).", "a learned potential's quench of 6 small cells in LAMMPS (82 atoms): 287 s on 4 vCPUs (AMD EPYC).", "r²SCAN relaxation, 6 runs (77 to 82 atoms): 43 to 112 s each on 16 vCPUs (Intel Xeon).", "r²SCAN single point, 6 runs (77 to 82 atoms): 7 to 16 s each on 16 vCPUs (Intel Xeon).", "HSE06 single point, 6 runs (77 to 82 atoms): 21 to 35 s each on 16 vCPUs (Intel Xeon)."]}